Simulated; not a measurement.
{"formula": "TiNi2Pt", "space_group": "Cmcm", "property": "plasma frequency and Fermi velocity", "method": {"name": "r²SCAN", "program": "The DFT code and BoltzTraP2 26.3.1", "known_error": "In our tests on 28 metals, its plasma frequencies missed the measured ones by 13% in the median and were mostly too high, most of all in the magnets Fe and FeSn, at 1.7 and 2.6 times the measured."}, "notes": ["BoltzTraP2 interpolated the bands from 2288 irreducible k-points. The sums over the Fermi surface are at 300 K, without spin–orbit coupling. The plasma frequency is Drude's, unscreened. All electrons are taken to have one mean free path λ, which isn't calculated. Correlations that make electrons heavier are left out."], "structure": {"cell": {"a": 5.278, "b": 9.038, "c": 4.248}, "sites": [["Ti", "4c", 0, 0.1609, 0.25], ["Ni", "8g", 0.2492, 0.9213, 0.25], ["Pt", "4c", 0, 0.6639, 0.25]], "relaxed_in": "r²SCAN", "starting_structure": "a guess, made by putting other elements into another crystal's structure, and relaxing or resizing it with learned potentials"}, "values": {"plasma_frequency_eV": 2.21, "rms_fermi_velocity_1e5_m_per_s": 2.88, "resistivity_times_mean_free_path_1e-16_ohm_m2": 40.9, "lowest_plasma_frequency_eV": 1.88, "highest_plasma_frequency_eV": 2.52, "resistivity_times_mean_free_path_along_best_axis_1e-16_ohm_m2": 23.0, "resistivity_times_mean_free_path_along_worst_axis_1e-16_ohm_m2": 74.9}, "ground_state": {"method": "r²SCAN", "program": "dft", "energy_above_hull_meV_per_atom": 0, "magnetic_order": "none"}, "notes_on_the_results": {"notes": ["The plasma frequency is 2.52 eV along c, 2.17 along b and 1.88 along a, with a root mean square of 2.21. On their own k-mesh, these sums have 0.28 states per eV and atom at the Fermi level.", "The resistivity times λ is 23.0 × 10⁻¹⁶ Ω m² along c, 60.7 along b and 74.9 along a, with a harmonic mean of 40.9."]}, "run_times": {"this_property": ["r²SCAN single point with band energies (8 atoms, 504 k-points, bands at 135 k-points): 18 s on 4 vCPUs (AMD EPYC).", "r²SCAN single point with band energies, 7 runs (8 atoms, 504 k-points): from 10 s (bands at 320 k-points) to 24 s (bands at 1,144 k-points) on 16 vCPUs, summing to 1.7 min.", "BoltzTraP2, band interpolation and Boltzmann transport, 4 runs (8 atoms, 8 bands): from 4 s (135 irreducible k-points) to 28 s (2,288 irreducible k-points) on 4 vCPUs (Intel Xeon), summing to 43 s.", "Together these used 32 vCPU-minutes."]}}